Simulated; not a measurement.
{"series": "Diffusion of Mn along the Σ3 (111)[1-10] symmetric tilt boundary of metals", "what_changes": "the host", "about": "These values are gathered from the members' own records, and the series may have further members that aren't given here. A pair of members is compared in the methods that have both. The methods disagree on it if two put it in opposite orders, each by more than any stated margin, and it's otherwise too close to tell if one is within that margin. Signs are counted likewise. A percentage is null where the mean size is within the margin. Agreement between methods doesn't show that they're right.", "quantities": [{"quantity": "activation energy in the easiest direction, in eV", "methods_and_checks": [{"for": ["Al (fcc)", "Cu (fcc)", "Mo (bcc)", "Rh (fcc)", "W (bcc)", "Ir (fcc)"], "about": "r²SCAN forms and saddles in the DFT code, from a learned potential's search, with the other methods as single points on those structures, scaled to their own lattices. They're at 0 K, with one defect in a small periodic cell. Each activation energy counts from the lowest state in its own cell, so a boundary that binds the mover can have a higher one than the crystal and still carry more. H, B, C, N and O were made to travel only as interstitials. This sort missed its lab check, of activation energies in metals. Differences between guests in one metal were off by 0.41 eV, or 148% of their measured size. Differences between metals' self-diffusion were off by 0.50 eV, or 54% of their measured size. Most guests' measurements are of the triple product, which includes segregation, and were compared with the route's top over the guest in the perfect crystal. The median of three of our higher-energy boundaries stood for a polycrystal. Each was taken in its easiest direction, though a real polycrystal needs the harder ones too."}, {"for": ["Co (fcc)"], "about": "Each activation energy counts from the lowest state in its own cell, so a boundary that binds the mover can have a higher one than the crystal and still carry more. H, B, C, N and O were made to travel only as interstitials. This sort missed its lab check, of activation energies in metals. Differences between guests in one metal were off by 0.41 eV, or 148% of their measured size. Differences between metals' self-diffusion were off by 0.50 eV, or 54% of their measured size. Most guests' measurements are of the triple product, which includes segregation, and were compared with the route's top over the guest in the perfect crystal. The median of three of our higher-energy boundaries stood for a polycrystal. Each was taken in its easiest direction, though a real polycrystal needs the harder ones too."}], "members": [{"member": "Al (fcc)", "r²SCAN": 1.81, "PBEsol": 1.99, "RPBE": 1.64}, {"member": "Co (fcc)"}, {"member": "Cu (fcc)", "r²SCAN": 1.85, "PBEsol": 2.02, "RPBE": 1.62}, {"member": "Mo (bcc)", "r²SCAN": 2.02, "PBEsol": 2.47, "RPBE": 2.1}, {"member": "Rh (fcc)", "r²SCAN": 3.27, "PBEsol": 3.69, "RPBE": 3.07}, {"member": "W (bcc)", "r²SCAN": 2.6, "PBEsol": 3.08, "RPBE": 2.68}, {"member": "Ir (fcc)", "r²SCAN": 3.7, "PBEsol": 4.13, "RPBE": 3.5}]}, {"quantity": "segregation energy of the lowest state, in eV (negative where it's bound)", "methods_and_checks": [{"for": ["Al (fcc)", "Cu (fcc)", "Mo (bcc)", "Rh (fcc)", "W (bcc)", "Ir (fcc)"], "about": "r²SCAN forms and saddles in the DFT code, from a learned potential's search, with the other methods as single points on those structures, scaled to their own lattices. They're at 0 K, with one defect in a small periodic cell. Each activation energy counts from the lowest state in its own cell, so a boundary that binds the mover can have a higher one than the crystal and still carry more. H, B, C, N and O were made to travel only as interstitials. This sort missed its lab check, of activation energies in metals. Differences between guests in one metal were off by 0.41 eV, or 148% of their measured size. Differences between metals' self-diffusion were off by 0.50 eV, or 54% of their measured size. Most guests' measurements are of the triple product, which includes segregation, and were compared with the route's top over the guest in the perfect crystal. The median of three of our higher-energy boundaries stood for a polycrystal. Each was taken in its easiest direction, though a real polycrystal needs the harder ones too."}, {"for": ["Co (fcc)"], "about": "Each activation energy counts from the lowest state in its own cell, so a boundary that binds the mover can have a higher one than the crystal and still carry more. H, B, C, N and O were made to travel only as interstitials. This sort missed its lab check, of activation energies in metals. Differences between guests in one metal were off by 0.41 eV, or 148% of their measured size. Differences between metals' self-diffusion were off by 0.50 eV, or 54% of their measured size. Most guests' measurements are of the triple product, which includes segregation, and were compared with the route's top over the guest in the perfect crystal. The median of three of our higher-energy boundaries stood for a polycrystal. Each was taken in its easiest direction, though a real polycrystal needs the harder ones too."}], "members": [{"member": "Al (fcc)", "r²SCAN": -0.03, "PBEsol": -0.06, "RPBE": -0.05}, {"member": "Co (fcc)"}, {"member": "Cu (fcc)", "r²SCAN": 0.02, "PBEsol": 0.02, "RPBE": 0.02}, {"member": "Mo (bcc)", "r²SCAN": -0.55, "PBEsol": -1.13, "RPBE": -0.83}, {"member": "Rh (fcc)", "r²SCAN": -0.07, "PBEsol": -0.06, "RPBE": -0.06}, {"member": "W (bcc)", "r²SCAN": -1.17, "PBEsol": -1.65, "RPBE": -1.34}, {"member": "Ir (fcc)", "r²SCAN": -0.13, "PBEsol": -0.1, "RPBE": -0.1}]}, {"quantity": "activation energy in the easiest direction less the perfect crystal's, in eV", "methods_and_checks": [{"for": ["Al (fcc)", "Cu (fcc)", "Mo (bcc)", "Rh (fcc)", "W (bcc)", "Ir (fcc)"], "about": "r²SCAN forms and saddles in the DFT code, from a learned potential's search, with the other methods as single points on those structures, scaled to their own lattices. They're at 0 K, with one defect in a small periodic cell. Each activation energy counts from the lowest state in its own cell, so a boundary that binds the mover can have a higher one than the crystal and still carry more. H, B, C, N and O were made to travel only as interstitials. This sort missed its lab check, of activation energies in metals. Differences between guests in one metal were off by 0.41 eV, or 148% of their measured size. Differences between metals' self-diffusion were off by 0.50 eV, or 54% of their measured size. Most guests' measurements are of the triple product, which includes segregation, and were compared with the route's top over the guest in the perfect crystal. The median of three of our higher-energy boundaries stood for a polycrystal. Each was taken in its easiest direction, though a real polycrystal needs the harder ones too."}, {"for": ["Co (fcc)"], "about": "Each activation energy counts from the lowest state in its own cell, so a boundary that binds the mover can have a higher one than the crystal and still carry more. H, B, C, N and O were made to travel only as interstitials. This sort missed its lab check, of activation energies in metals. Differences between guests in one metal were off by 0.41 eV, or 148% of their measured size. Differences between metals' self-diffusion were off by 0.50 eV, or 54% of their measured size. Most guests' measurements are of the triple product, which includes segregation, and were compared with the route's top over the guest in the perfect crystal. The median of three of our higher-energy boundaries stood for a polycrystal. Each was taken in its easiest direction, though a real polycrystal needs the harder ones too."}], "members": [{"member": "Al (fcc)", "r²SCAN": -0.11, "PBEsol": -0.09, "RPBE": -0.1}, {"member": "Co (fcc)"}, {"member": "Cu (fcc)", "r²SCAN": -0.03, "PBEsol": -0.01, "RPBE": -0.02}, {"member": "Mo (bcc)", "r²SCAN": -2.34, "PBEsol": -1.55, "RPBE": -1.73}, {"member": "Rh (fcc)", "r²SCAN": -0.35, "PBEsol": -0.22, "RPBE": -0.26}, {"member": "W (bcc)", "r²SCAN": -2.8, "PBEsol": -1.83, "RPBE": -2.05}, {"member": "Ir (fcc)", "r²SCAN": -0.57, "PBEsol": -0.42, "RPBE": -0.48}]}, {"quantity": "activation energy of that mover's dilute flux in the easiest direction less the perfect crystal's, in eV (with the segregation energy counted)", "methods_and_checks": [{"for": ["Al (fcc)", "Cu (fcc)", "Mo (bcc)", "Rh (fcc)", "W (bcc)", "Ir (fcc)"], "about": "r²SCAN forms and saddles in the DFT code, from a learned potential's search, with the other methods as single points on those structures, scaled to their own lattices. They're at 0 K, with one defect in a small periodic cell. Each activation energy counts from the lowest state in its own cell, so a boundary that binds the mover can have a higher one than the crystal and still carry more. H, B, C, N and O were made to travel only as interstitials. This sort missed its lab check, of activation energies in metals. Differences between guests in one metal were off by 0.41 eV, or 148% of their measured size. Differences between metals' self-diffusion were off by 0.50 eV, or 54% of their measured size. Most guests' measurements are of the triple product, which includes segregation, and were compared with the route's top over the guest in the perfect crystal. The median of three of our higher-energy boundaries stood for a polycrystal. Each was taken in its easiest direction, though a real polycrystal needs the harder ones too."}, {"for": ["Co (fcc)"], "about": "Each activation energy counts from the lowest state in its own cell, so a boundary that binds the mover can have a higher one than the crystal and still carry more. H, B, C, N and O were made to travel only as interstitials. This sort missed its lab check, of activation energies in metals. Differences between guests in one metal were off by 0.41 eV, or 148% of their measured size. Differences between metals' self-diffusion were off by 0.50 eV, or 54% of their measured size. Most guests' measurements are of the triple product, which includes segregation, and were compared with the route's top over the guest in the perfect crystal. The median of three of our higher-energy boundaries stood for a polycrystal. Each was taken in its easiest direction, though a real polycrystal needs the harder ones too."}], "members": [{"member": "Al (fcc)", "r²SCAN": -0.13, "PBEsol": -0.15, "RPBE": -0.15}, {"member": "Co (fcc)"}, {"member": "Cu (fcc)", "r²SCAN": -0.02, "PBEsol": 0.01, "RPBE": -0.01}, {"member": "Mo (bcc)", "r²SCAN": -2.9, "PBEsol": -2.68, "RPBE": -2.56}, {"member": "Rh (fcc)", "r²SCAN": -0.42, "PBEsol": -0.28, "RPBE": -0.32}, {"member": "W (bcc)", "r²SCAN": -3.97, "PBEsol": -3.48, "RPBE": -3.39}, {"member": "Ir (fcc)", "r²SCAN": -0.71, "PBEsol": -0.52, "RPBE": -0.58}]}]}